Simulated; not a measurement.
{"material": "Fm-3m Co₂FeAl(100) on Pm-3m CsBr(100)", "family": "metals on semiconductors and insulators", "design": {"substrate": "CsBr", "film": "Co2FeAl", "fit": 1}, "method": "One abrupt interface between two stoichiometric slabs in vacuum, at 0 K, with the film strained to the substrate. Indices are on the axes of each space group's standard setting. Each crystal was relaxed beforehand in r²SCAN+rVV10 in VASP. The learned potential PET-MAD ranked its faces and endings, and with D3 chose the arrangement, and but for magnetic metals and some other magnets set the film's thinning and inner displacements and each slab's far face, which DFT holds as they are. r²SCAN+rVV10 in our DFT code (PAW, 480 eV, dipole correction) relaxed up to 6 Å on each side of the interface, and the same atoms of each slab alone, for up to three pairs of endings. The values are those of the pair with the highest work of separation less the cost of its two cuts, which is the potential's less what the bare slabs gain in DFT. Band edges are those of the unstrained bulk crystals in HSE06, plus any spin–orbit shift from r²SCAN in VASP, lined up by the atoms' potentials in each slab's middle, and followed to the interface along any field there.", "check_against_measurements": {"summary": "The barriers were compared with published measurements on 249 pairs, whatever face was measured and with a pair's two barriers related by its measured gap, and were 0.45 eV off for electrons and 0.53 for holes (root mean square), with the largest misses on wide gaps. Their differences between two substrates under one metal beat predicting none, though for electrons only narrowly without the gaps of over 5 eV, but those between two metals on one substrate didn't: they were 0.44 eV off against 0.38, though 70% of those measured at 0.2 eV or more had the right sign. The works were compared with those of 62 pairs, mostly from liquid drops on ceramics or glass and then raised by 28% (the median by which the solid metals' calculated surface energies exceed their liquids' measured surface tensions), and were 0.76 J/m² too high on average, most of all on nitrides, SiC and diamond, and their differences were worse than predicting none (1.04 against 0.54 J/m²). The dipole is unchecked. Where two metals' barriers were calculated to differ by 0.65 eV or more, the measured difference was typically a third of that, so a ranking of metals is the calculation's, and may not hold in real contacts. The 25 electron barriers that were calculated at 0.6 eV or less, with 1.5 eV or more for holes, were 0.5 eV too low on average. About a fifth of the library was added after this comparison: most of its magnets, ordered alloys and semimetals, every crystal of over 24 atoms, and those with Pr, Nd or a noble gas. Eleven electron barriers with those metals, seven of them Cr's, were then 0.77 eV off, or 0.43 without Cr on BN, which was 2.2 eV too low. Three more were stopped unfinished.", "properties": {"electron barrier": {"bar": "missed, with an error in a change of substrate of 0.63 eV, against a bar of 0.40 and 1.31 for predicting no change", "least_change_taken_as_resolved": "0.65 eV"}, "hole barrier": {"bar": "missed, with an error in a change of substrate of 0.80 eV, against a bar of 0.40 and 1.71 for predicting no change", "least_change_taken_as_resolved": "0.8 eV"}}, "failed": {"a barrier's change between two metals on one substrate": "an error of 0.44 eV, against a bar of 0.40 and 0.38 for predicting no change", "work of separation": "an error in a change of 1.04 J/m², against a bar of 0.45 and 0.54 for predicting no change"}}, "known_limit": "Against measurements of liquid metals on crystals with a gap, this method's works of separation did worse than predicting no change. They are those of ideal, clean faces, and can be many times the measured ones, above all on diamond, SiC and nitrides.", "warnings": ["Nothing tests how far the two crystals would react in time, or whether this interface could be grown. Other faces, endings or oxygen contents can give very different values."], "caution": "Some of these results are doubtful; see the notes after them.", "substrate": {"formula": "CsBr", "space_group": "Pm-3m", "lattice_lengths_A": [4.271, 4.271, 4.271], "face": "(100)", "cells_in_the_ending": 2, "outer_planes_before_relaxing": "Br, Cs₂ at 2.1 Å", "on_the_relaxed_bare_face": "each element's outermost atom lies at a depth of 0.0 Å for Br and 1.8 Å for Cs", "hse06_gap_eV": 5.57, "r2scan_rvv10_gap_without_spin_orbit_coupling_eV": 5.26, "spin_orbit_coupling_included": true, "bare_ionisation_energy_eV": 7.85, "bare_electron_affinity_eV": 2.29}, "film": {"formula": "Co2FeAl", "space_group": "Fm-3m", "lattice_lengths_A": [5.644, 5.644, 5.644], "face": "(100)", "cells_in_the_ending": 1, "outer_planes_before_relaxing": "Co₂, FeAl at 1.4 Å, Co₂ at 2.8 Å", "on_the_relaxed_bare_face": "each element's outermost atom lies at a depth of 0.0 Å for Co, 1.6 Å for Al and 1.6 Å for Fe", "note": "The lattice lengths are the unstrained crystal's, and the bare levels the strained film's.", "bare_work_function_eV": 4.18}, "fit": "5 cells of Co₂FeAl(100) on 4 of CsBr(100), with [031] along [001], in 73.0 Å² and 140 atoms; the film is strained by −4.3% and −4.3% in the plane and +4.7% along its normal", "values": {"electron_barrier_eV": 1.73, "hole_barrier_eV": 3.84, "work_of_separation_J_per_m2": 0.52, "shortest_distance_across_A": 2.53, "interface_dipole_eV": 0.17}, "standard_errors": {}, "definitions": {"electron_barrier_eV": "The substrate's conduction edge less the Fermi level.", "hole_barrier_eV": "The Fermi level less the substrate's valence edge.", "work_of_separation_J_per_m2": "The energy to part the interface into two relaxed slabs, with the film still strained.", "shortest_distance_across_A": "The shortest distance between an atom of the substrate and one of the film.", "interface_dipole_eV": "How far joining raises the film's levels against the substrate's, from where a common vacuum level puts them."}, "search": ["the learned potential PET-MAD, with D3's dispersion, relaxed 32 placings of 4 pairs of endings, and has a work of separation of 0.56 J/m² for this one", "CsBr(100) is made neutral by a partly filled outer plane, and ends, before relaxing and in 2 cells of its face, in Br, Cs₂ at 2.1 Å", "Co₂FeAl ends, before relaxing and in one cell of its face, in Co₂, FeAl at 1.4 Å, Co₂ at 2.8 Å", "the potential has no spin, and was given Ni in place of Co and Cr in place of Fe", "in the search, ferromagnetic Co₂FeAl kept its bulk's structure throughout"], "other_endings": ["in the same DFT with Co₂FeAl ending in FeAl, Co₂ at 1.4 Å, FeAl at 2.8 Å, which ranks 0.17 J/m² behind: electron barrier 1.29 eV, hole barrier 4.28 eV, dipole +0.69 eV and work of separation 0.40 J/m², with a bare work function of 4.26 eV for Co₂FeAl and Al–Br nearest across (its joined cell's furthest atom, of Br, moved 0.52 Å)", "in the same DFT with CsBr ending in Cs, Br₂ at 2.1 Å, which ranks 0.27 J/m² behind: electron barrier 4.69 eV, hole barrier 0.87 eV, dipole +0.75 eV and work of separation 0.20 J/m², with a bare ionisation energy of 4.31 eV for CsBr and Co–Cs nearest across (its joined cell's furthest atom, of Cs, moved 0.45 Å)"], "bonding": "shortest distance across 2.53 Å (Co–Br, the film's atom first); contacts within 1.17 times their covalent radii and 0.7 Å of both atoms' shortest: Co–Br 5.5 per nm² at 2.53–2.55 Å, Co–Cs 8.2 per nm² at 3.67–4.20 Å", "structure": {"cell_A": [[0.0, 8.542, 0.0], [-8.542, 0.0, 0.0], [0.0, 0.0, 50.4]], "symbols": "Br Cs Cs Br Br Cs Cs Br Br Cs Cs Br Br Cs Cs Br Br Cs Cs Br Br Cs Cs Br Br Cs Cs Br Br Cs Cs Br Br Cs Cs Br Br Cs Cs Br Fe Al Co Co Fe Al Co Co Fe Al Co Co Fe Al Co Co Fe Al Co Co Fe Al Co Co Fe Al Co Co Fe Al Co Co Fe Al Co Co Fe Al Co Co Fe Al Co Co Fe Al Co Co Fe Al Co Co Fe Al Co Co Fe Al Co Co Fe Al Co Co Fe Al Co Co Fe Al Co Co Fe Al Co Co Fe Al Co Co Fe Al Co Co Fe Al Co Co Fe Al Co Co Fe Al Co Co Fe Al Co Co", "substrate_atoms": 40, "positions_from_the_learned_potential_A": [[-2.14, 6.41, 7.25], [-0.0, 0.0, 9.06], [-8.54, 4.28, 9.05], [-2.14, 6.41, 11.31], [-2.13, 2.14, 11.1], [0.0, 0.0, 13.33], [0.0, 4.27, 13.33], [-2.14, 6.41, 15.46], [-2.14, 2.14, 15.46], [0.0, 0.0, 17.6], [0.0, 4.27, 17.6], [-2.14, 6.41, 19.74], [-2.14, 2.14, 19.74], [0.0, 0.0, 21.87], [0.0, 4.27, 21.87], [-2.14, 6.38, 24.13], [-2.14, 2.14, 23.97], [-0.02, 0.0, 26.07], [-0.01, 4.28, 26.25], [-2.19, 2.02, 27.79], [-6.41, 2.14, 7.25], [-4.27, 4.27, 9.06], [-4.27, 0.01, 9.05], [-6.41, 2.14, 11.31], [-6.4, 6.41, 11.1], [-4.27, 4.27, 13.33], [-4.27, 0.0, 13.33], [-6.41, 2.14, 15.46], [-6.41, 6.41, 15.46], [-4.27, 4.27, 17.6], [-4.27, 0.0, 17.6], [-6.41, 2.14, 19.74], [-6.41, 6.41, 19.74], [-4.27, 4.27, 21.87], [-4.27, 0.0, 21.87], [-6.43, 2.16, 24.14], [-6.41, 6.39, 23.97], [-4.28, 4.26, 26.17], [-4.29, 8.54, 26.05], [-6.38, 6.52, 27.8], [-0.87, 5.97, 43.15], [-3.44, 6.82, 43.15], [-1.73, 7.68, 41.67], [-2.58, 5.11, 41.67], [-3.44, 6.82, 40.2], [-0.87, 5.97, 40.2], [-2.58, 5.11, 38.72], [-1.73, 7.68, 38.72], [-0.87, 5.97, 37.24], [-3.44, 6.82, 37.24], [-1.73, 7.68, 35.77], [-2.58, 5.11, 35.77], [-3.44, 6.82, 34.29], [-0.87, 5.97, 34.29], [-2.58, 5.11, 32.81], [-1.73, 7.68, 32.81], [-0.87, 5.97, 31.33], [-3.44, 6.82, 31.33], [-1.73, 7.68, 29.86], [-2.58, 5.11, 29.86], [-6.0, 7.68, 43.15], [-0.02, 8.53, 43.15], [-6.85, 0.84, 41.67], [-7.71, 6.82, 41.67], [-0.02, 8.53, 40.2], [-6.0, 7.68, 40.2], [-7.71, 6.82, 38.72], [-6.85, 0.84, 38.72], [-6.0, 7.68, 37.24], [-0.02, 8.53, 37.24], [-6.85, 0.84, 35.77], [-7.71, 6.82, 35.77], [-0.02, 8.53, 34.29], [-6.0, 7.68, 34.29], [-7.71, 6.82, 32.81], [-6.85, 0.84, 32.81], [-6.0, 7.68, 31.33], [-0.02, 8.53, 31.33], [-6.85, 0.84, 29.86], [-7.71, 6.82, 29.86], [-7.71, 2.55, 43.15], [-1.73, 3.41, 43.15], [-0.02, 4.26, 41.67], [-0.87, 1.7, 41.67], [-1.73, 3.41, 40.2], [-7.71, 2.55, 40.2], [-0.87, 1.7, 38.72], [-0.02, 4.26, 38.72], [-7.71, 2.55, 37.24], [-1.73, 3.41, 37.24], [-0.02, 4.26, 35.77], [-0.87, 1.7, 35.77], [-1.73, 3.41, 34.29], [-7.71, 2.55, 34.29], [-0.87, 1.7, 32.81], [-0.02, 4.26, 32.81], [-7.71, 2.55, 31.33], [-1.73, 3.41, 31.33], [-0.02, 4.26, 29.86], [-0.87, 1.7, 29.86], [-4.29, 4.26, 43.15], [-6.85, 5.11, 43.15], [-5.14, 5.97, 41.67], [-6.0, 3.41, 41.67], [-6.85, 5.11, 40.2], [-4.29, 4.26, 40.2], [-6.0, 3.41, 38.72], [-5.14, 5.97, 38.72], [-4.29, 4.26, 37.24], [-6.85, 5.11, 37.24], [-5.14, 5.97, 35.77], [-6.0, 3.41, 35.77], [-6.85, 5.11, 34.29], [-4.29, 4.26, 34.29], [-6.0, 3.41, 32.81], [-5.14, 5.97, 32.81], [-4.29, 4.26, 31.33], [-6.85, 5.11, 31.33], [-5.14, 5.97, 29.86], [-6.0, 3.41, 29.86], [-2.58, 0.84, 43.15], [-5.14, 1.7, 43.15], [-3.44, 2.55, 41.67], [-4.29, 8.53, 41.67], [-5.14, 1.7, 40.2], [-2.58, 0.84, 40.2], [-4.29, 8.53, 38.72], [-3.44, 2.55, 38.72], [-2.58, 0.84, 37.24], [-5.14, 1.7, 37.24], [-3.44, 2.55, 35.77], [-4.29, 8.53, 35.77], [-5.14, 1.7, 34.29], [-2.58, 0.84, 34.29], [-4.29, 8.53, 32.81], [-3.44, 2.55, 32.81], [-2.58, 0.84, 31.33], [-5.14, 1.7, 31.33], [-3.44, 2.55, 29.86], [-4.29, 8.53, 29.86]], "relaxed_positions_A": [[-2.14, 6.41, 7.25], [-0.0, 0.0, 9.06], [-8.54, 4.28, 9.05], [-2.14, 6.41, 11.31], [-2.13, 2.14, 11.1], [0.0, 0.0, 13.33], [0.0, 4.27, 13.33], [-2.14, 6.41, 15.46], [-2.14, 2.14, 15.46], [0.0, 0.0, 17.6], [0.0, 4.27, 17.6], [-2.14, 6.41, 19.74], [-2.14, 2.14, 19.74], [0.0, 0.0, 21.87], [0.0, 4.27, 21.87], [-2.14, 6.39, 24.08], [-2.14, 2.14, 23.88], [-0.01, -0.0, 26.05], [-0.01, 4.27, 26.15], [-2.16, 2.07, 27.61], [-6.41, 2.14, 7.25], [-4.27, 4.27, 9.06], [-4.27, 0.01, 9.05], [-6.41, 2.14, 11.31], [-6.4, 6.41, 11.1], [-4.27, 4.27, 13.33], [-4.27, 0.0, 13.33], [-6.41, 2.14, 15.46], [-6.41, 6.41, 15.46], [-4.27, 4.27, 17.6], [-4.27, 0.0, 17.6], [-6.41, 2.14, 19.74], [-6.41, 6.41, 19.74], [-4.27, 4.27, 21.87], [-4.27, 0.0, 21.87], [-6.42, 2.15, 24.08], [-6.41, 6.4, 23.88], [-4.28, 4.27, 26.12], [-4.28, 8.54, 26.01], [-6.41, 6.46, 27.61], [-0.87, 5.97, 43.23], [-3.44, 6.82, 43.23], [-1.73, 7.68, 41.75], [-2.58, 5.11, 41.75], [-3.44, 6.82, 40.27], [-0.87, 5.97, 40.27], [-2.58, 5.11, 38.8], [-1.73, 7.68, 38.8], [-0.87, 5.97, 37.32], [-3.44, 6.82, 37.32], [-1.73, 7.68, 35.84], [-2.58, 5.11, 35.84], [-3.43, 6.82, 34.36], [-0.87, 5.97, 34.36], [-2.58, 5.11, 32.85], [-1.72, 7.68, 32.86], [-0.87, 5.98, 31.4], [-3.44, 6.81, 31.36], [-1.76, 7.67, 29.78], [-2.55, 5.14, 29.77], [-6.0, 7.68, 43.23], [-0.02, 8.53, 43.23], [-6.85, 0.84, 41.75], [-7.71, 6.82, 41.75], [-0.02, 8.53, 40.27], [-6.0, 7.68, 40.27], [-7.71, 6.82, 38.8], [-6.85, 0.84, 38.8], [-6.0, 7.68, 37.32], [-0.02, 8.53, 37.32], [-6.85, 0.84, 35.84], [-7.71, 6.82, 35.84], [-0.02, 8.53, 34.35], [-6.0, 7.67, 34.36], [-7.71, 6.82, 32.85], [-6.86, 0.84, 32.86], [-6.0, 7.68, 31.43], [-0.02, 8.53, 31.33], [-6.82, 0.85, 29.78], [-7.71, 6.83, 29.76], [-7.71, 2.55, 43.23], [-1.73, 3.4, 43.23], [-0.02, 4.26, 41.75], [-0.87, 1.7, 41.75], [-1.73, 3.4, 40.27], [-7.71, 2.55, 40.27], [-0.87, 1.7, 38.8], [-0.02, 4.26, 38.8], [-7.71, 2.55, 37.32], [-1.73, 3.4, 37.32], [-0.02, 4.26, 35.84], [-0.87, 1.7, 35.84], [-1.73, 3.41, 34.35], [-7.71, 2.55, 34.36], [-0.87, 1.7, 32.85], [-0.02, 4.26, 32.86], [-7.71, 2.54, 31.4], [-1.74, 3.4, 31.37], [-0.02, 4.26, 29.82], [-0.87, 1.68, 29.76], [-4.29, 4.26, 43.23], [-6.85, 5.11, 43.23], [-5.14, 5.97, 41.75], [-6.0, 3.4, 41.75], [-6.85, 5.11, 40.27], [-4.29, 4.26, 40.27], [-6.0, 3.4, 38.8], [-5.14, 5.97, 38.8], [-4.29, 4.26, 37.32], [-6.85, 5.11, 37.32], [-5.14, 5.97, 35.84], [-6.0, 3.4, 35.84], [-6.85, 5.11, 34.35], [-4.29, 4.26, 34.36], [-6.0, 3.41, 32.85], [-5.14, 5.97, 32.86], [-4.29, 4.26, 31.38], [-6.84, 5.12, 31.37], [-5.12, 5.97, 29.75], [-6.03, 3.38, 29.77], [-2.58, 0.84, 43.23], [-5.14, 1.7, 43.23], [-3.44, 2.55, 41.75], [-4.29, 8.53, 41.75], [-5.14, 1.7, 40.27], [-2.58, 0.84, 40.27], [-4.29, 8.53, 38.8], [-3.44, 2.55, 38.8], [-2.58, 0.84, 37.32], [-5.14, 1.7, 37.32], [-3.44, 2.55, 35.84], [-4.29, 8.53, 35.84], [-5.15, 1.7, 34.36], [-2.58, 0.84, 34.36], [-4.29, 8.53, 32.86], [-3.44, 2.55, 32.86], [-2.58, 0.84, 31.43], [-5.14, 1.71, 31.36], [-3.46, 2.55, 29.75], [-4.29, 8.53, 29.82]], "largest_force_eV_per_A": 0.068}, "notes_on_the_results": {"warnings": ["CsBr's bare levels, and so the dipole, are those of its partly filled plane, and may be far from a real surface's. So may the line-up, where the crystals hardly bond."]}, "run_times": ["structure search with the learned potential PET-MAD and D3 (140 atoms): 186 s on 16 vCPUs (AMD EPYC).", "r²SCAN+rVV10 potentials and edges of a bulk crystal in our DFT code (2 atoms): 4 s on 16 vCPUs (Intel Xeon).", "HSE06 band edges of a bulk crystal in our DFT code (2 atoms): 6 s on 16 vCPUs (AMD EPYC).", "r²SCAN+rVV10 relaxation of a slab in our DFT code, 7 runs (40 to 140 atoms): 22 to 3,535 s each on 16 vCPUs (AMD EPYC, Intel Xeon).", "r²SCAN+rVV10 single point of a slab in our DFT code, 3 runs (140 atoms): 638 to 939 s each on 60 vCPUs (AMD EPYC, Intel Xeon).", "r²SCAN+rVV10 single point of a slab in our DFT code, 4 runs (40 to 100 atoms): 40 to 844 s each on 16 vCPUs (AMD EPYC, Intel Xeon)."]}